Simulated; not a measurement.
{"formula": "Y5Ni2Al3", "space_group": "Cmcm", "property": "orbital make-up of the electronic states", "method": {"name": "r²SCAN, with Löwdin's projections of the states", "program": "our DFT code", "known_error": "In our tests on 61 crystals, our DFT code and VASP agreed within 0.05 eV on a centre and 1 point on a share nine times in ten, but another choice of orbitals often changes a share by 10 to 60% of itself, and typically moves a centre by 0.1 eV, or by 0.3 for an early metal's d and 0.7 for a metal's p."}, "notes": ["Our DFT code projects the states on free atoms' orbitals, made orthogonal by Löwdin's method, and our own script averages over energy, so counts and shares are approximate.", "A shell's centre is the mean energy of the middle 80% of its filled states, over all its element's atoms, and its marks are the means around their 10% and 90% points. Its count includes its share of the bonds, so a formally empty shell has one too.", "Energies are from the Fermi level, and states are counted down to −12 eV, or −17 for Y 4d and Al 3p. A shell may have gaps between its marks, so its centre is a mean and needn't be a level. Weight in a distant band can pull a mark far out, and the centre too.", "Densities of states are of both spins, and are converged to about 5%, except beside narrow peaks and in dips. Those at the Fermi level are averaged over about 0.1 eV, so beside a steep edge they take in its tail.", "The rest of the states lies in shells that aren't named, such as most elements' outer s, or in no orbital, as between the atoms. Most metals' empty p shells aren't projected on, so their neighbours' counts and shares take in part of that weight.", "The d shell of Y is wide enough to take in part of the neighbours' states, so its weight in the filled states and at the Fermi level can be too high."], "structure": {"cell": {"a": 13.583, "b": 6.643, "c": 10.11}, "sites": [["Y", "4c", 0, 0.1141, 0.25], ["Y", "8e", 0.3765, 0, 0], ["Y", "8g", 0.2199, 0.7714, 0.25], ["Ni", "8f", 0, 0.1743, 0.5583], ["Al", "4c", 0, 0.6115, 0.25], ["Al", "8e", 0.1506, 0, 0]], "relaxed_in": "r²SCAN", "starting_structure": "a guess, made by putting other elements into another crystal's structure, and relaxing or resizing it with learned potentials"}, "values": {"filled_shells": {"Y 4d": {"electrons_per_atom": 2.0, "centre_eV": -1.64, "lower_mark_eV": -4.4, "upper_mark_eV": -0.3}, "Ni 3d": {"electrons_per_atom": 8.9, "centre_eV": -2.12, "lower_mark_eV": -3.0, "upper_mark_eV": -1.2}, "Al 3p": {"electrons_per_atom": 2.5, "centre_eV": -1.98, "lower_mark_eV": -3.9, "upper_mark_eV": -0.4}}, "states_at_the_fermi_level_per_eV_per_atom": 0.74, "mean_states_per_eV_per_atom_in_ranges_from_the_fermi_level": {"−1.5 to 0 eV": 0.78, "−0.3 to 0 eV": 0.64, "0 to 0.3 eV": 0.7, "0 to 1.5 eV": 0.8}, "shares_at_the_fermi_level_percent": {"Y 4d": 62, "Al 3p": 17, "Ni 3d": 11, "the rest": 11}, "states_at_the_fermi_level_per_eV_per_atom_of_its_element": {"Y 4d": 0.92, "Ni 3d": 0.4, "Al 3p": 0.42}}, "ground_state": {"method": "r²SCAN", "program": "our DFT code", "energy_above_hull_meV_per_atom": 21, "magnetic_order": "none"}, "notes_on_the_results": {"notes": ["Within 1.5 eV of the Fermi level the density of states, per eV and atom and averaged over about 0.1 eV, is highest (1.07) at the lower end of that range. Within 1.5 eV of the Fermi level it is lowest (0.52) at −0.30 eV."]}, "run_times": {"this_property": ["Our DFT code, r²SCAN single point with density of states (20 atoms, 144 k-points, 847-point k-mesh for the density of states): 73 s on 16 vCPUs (AMD EPYC)."]}}